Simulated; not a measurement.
{"property": "binding of a point defect to a dislocation", "host": "Rh", "host_structure": "fcc", "dislocation": "1/2⟨110⟩ edge dislocation", "burgers_vector": "1/2⟨110⟩, 2.67 Å long", "line": "⟨112⟩", "glide_plane": "{111}", "defect": "Os in place of Rh", "series": ["Substitutes for Rh, and its vacancy, at the 1/2⟨110⟩ edge dislocation in Rh, by defect", "Os in place of Rh at the dislocations of Rh, by dislocation", "Substitutional Os at the 1/2⟨110⟩ edge dislocation in fcc elements, by host"], "definition": "The defect's energy in the perfect crystal less that at its best place found at the core, each over the same cell without it, so that a positive value means attraction. The defect is defined by the atoms added and removed, and may take any shape.", "cell": "A periodic cell of 744 atoms, 9.3 Å long along the line, has two straight dislocations of opposite sign. Each lies 24 Å from the nearest other, and the cell was strained to cancel its mean normal stresses across the line, which leaves shear stresses of up to 1.4 GPa. Like dislocations repeat every 42 Å on a glide plane, which makes a split or spread core narrower than a lone one. One dislocation takes the defect.", "method": "Plane-wave PAW DFT in our DFT code, at 0 K, with no vibrations or spin–orbit coupling. Every run has a cutoff of 330 eV (the middle of its fade, and below the program's default for many elements), with our DFT code's larger frozen core for Rh, and Gaussian smearing of 0.25 eV. PBEsol relaxed the structures, at its own lattice. The values in r²SCAN and RPBE are single points on those, scaled to each one's own volume. Each supercell's energy follows our DFT code's search for lower electronic states, magnetic ones included. The reference is a perfect supercell of 288 atoms with the same length along the line. Forces are under 0.02 eV/Å, with the atoms over 11 Å across the line from the defect held, on a 1×1×2 k-mesh that is shifted by a quarter step. Half-shifted meshes of 2×2×7 and 3×3×7 in the two cells, run from the same moments with no new search, change PBEsol's binding by -0.02 eV, which is added to each method's value. They also decide between places within 0.08 eV.", "search": "At the core the learned potential PET-MAD made 47 relaxations, from unlike sites and from random leaps. DFT relaxed 6 structures: the lowest of those and some sites picked for their strain or bonding. The perfect crystal was searched likewise, with 1 in DFT.", "known_errors": "This kind of calculation narrowly missed its check against measurements. r²SCAN gave 9 of 13 bindings within a factor of 1.5 (median error 18%), while H in Al, N in Fe, O in Ta and Ag in Al were 36 to 70% too weak. Differences between like cases had 13 of 16 signs right, but a median error of 53%, where 50% was allowed. That covers only the hosts Al, Fe, Ni, Cu, Ag, Ta and W. In a test with embedded-atom potentials, this cell bound a vacancy 16% more strongly in Al and 26% more strongly in Cu than a cell over twice as wide. In 5 DFT repeats, a line at least half as long again changed the binding by 0.015 eV (3%) on average. In 11 random cases, a search twice as wide and from another seed changed none by over 0.03 eV (3%). On nine bindings in Al, Cu, Mo and W, eight of them in smaller cells, r²SCAN in VASP differed by 0.012 eV (2%) on average, and by at most 0.035 eV (9%). On 27 in Al, Nb and Ta it differed by 0.029 eV (4%) on average, and most for Fe, whose moments differed too: by 0.12 eV (14%) in Ta, and by 0.23 eV in Nb, where our DFT code found no binding. In 58 tests of r²SCAN, PBEsol and RPBE on small cells, these settings gave forces within 0.5% of those at 600 eV with the default cores.", "binding_energy_eV": {"PBEsol": 0.03, "r²SCAN": 0.02, "RPBE": 0.0}, "agreement": "At least one is within 0.03 eV of zero, so the sign is unsure. They span 0.03 eV, or 180% of their mean size.", "by_place": {"about": "PBEsol's binding at each unlike place that it relaxed, on the relaxations' mesh, plus the finer meshes' change of the best place's binding. So the other rows can be 0.1 eV off.", "columns": ["x from the core's middle (Å)", "y", "the clean site's volume (% over the crystal's)", "nearest atoms", "binding (eV)"], "rows": [[0.2, 1.3, 4.7, "12 Rh at 2.56–2.81 Å", 0.03], [18.4, -0.3, 0.0, "12 Rh at 2.65–2.67 Å", 0.0, "between the dislocations"], [-3.7, -3.1, -3.2, "12 Rh at 2.56–2.68 Å", -0.02], [0.2, -0.9, -1.9, "12 Rh at 2.55–2.76 Å", -0.03], [-4.9, -0.9, -2.3, "11 Rh at 2.54–2.67 Å", -0.11], [-4.1, 1.3, 7.6, "12 Rh at 2.58–3.01 Å", -0.14]]}, "structures_in_PBEsol": {"about": "Of the main states. Atoms are given in Å from the guest, with z along the line, and at the core y normal to {111}. The crystal's nearest neighbours are 2.67 Å apart. A Löwdin charge depends on its basis, and suits only a comparison of the two places.", "clean_core": {"atoms_unlike_the_crystal's_by_common_neighbour_analysis_in_4.63_ang_of_line": {"hcp": 10, "other": 8}}, "at_the_core": {"ang_from_the_core's_middle": 1.3, "side": "away from the extra half-plane (stretched)", "clean_site's_Voronoi_volume_percent_over_the_crystal's": 4.7, "nearest_atoms": "12 Rh at 2.56–2.81 Å", "ang_off_its_site": 0.0, "host_atoms_that_moved_over_0.3_bonds": 0, "Lowdin_charge_e": 0.26, "moment_added_to_the_cell_muB": 0.0, "atoms": ["Os 0.00 0.00 0.00", "Rh -0.01 -2.17 -1.37", "Rh -1.39 2.12 0.60", "Rh 1.40 2.11 0.60", "Rh -1.39 0.02 2.30", "Rh 1.39 0.01 2.30", "Rh 1.26 -2.18 0.96", "Rh 0.01 2.11 -1.69", "Rh -1.29 -2.17 0.96", "Rh -1.40 0.00 -2.31", "Rh 1.41 -0.01 -2.32", "Rh -2.80 0.00 -0.03", "Rh 2.81 0.00 -0.03", "Rh 2.54 -2.24 -1.31", "Rh 0.01 2.14 2.94", "Rh -2.57 -2.23 -1.32", "Rh -0.01 -2.21 3.28", "Rh -2.87 2.13 -1.74", "Rh 2.88 2.12 -1.75"]}, "in_the_perfect_crystal": {"nearest_atoms": "12 Rh at 2.66 Å", "ang_off_its_site": 0.0, "host_atoms_that_moved_over_0.3_bonds": 0, "Lowdin_charge_e": 0.25, "moment_added_to_the_cell_muB": 0.0, "atoms": ["Os 0.00 0.00 0.00", "Rh 1.33 -2.17 -0.77", "Rh 2.66 0.00 0.00", "Rh -1.33 0.00 2.30", "Rh 1.33 0.00 2.30", "Rh -1.33 2.17 0.77", "Rh -1.33 0.00 -2.30", "Rh -1.33 -2.17 -0.77", "Rh 0.00 -2.17 1.54", "Rh 1.33 0.00 -2.30", "Rh -2.66 0.00 0.00", "Rh 1.33 2.17 0.77", "Rh 0.00 2.17 -1.54", "Rh -2.68 2.19 -1.55", "Rh 2.68 -2.19 1.55", "Rh 2.68 2.19 -1.55", "Rh -2.68 -2.19 1.55", "Rh 0.00 2.19 3.10", "Rh 0.00 -2.19 -3.10"]}}, "run_times": ["PBEsol relaxation of the host alone in the dipole's cell, with a search for lower electronic states, in our DFT code (744 atoms): 226 s on one H200.", "a search of a defect's sites and shapes, with the learned potential PET-MAD, 2 runs (288 to 744 atoms): 83 to 136 s each on 16 vCPUs (Intel Xeon).", "PBEsol relaxation of the defect in the dipole's cell, with a search for lower electronic states, in our DFT code, 6 runs (744 atoms): 213 to 232 s each on one H100.", "PBEsol single point of the host alone in the dipole's cell, on a finer mesh, in our DFT code (744 atoms): 194 s on one H200.", "PBEsol single point of the defect in the dipole's cell, on a finer mesh, in our DFT code, which lacked memory, which ended unfinished, 3 runs: 3 to 5 s each on 32 vCPUs (Intel Xeon).", "PBEsol single point of the host alone in the dipole's cell, on a finer mesh, in our DFT code (744 atoms): 136 s on one H100.", "PBEsol single point of the defect in the dipole's cell, on a finer mesh, in our DFT code, 3 runs (744 atoms): 131 to 132 s each on one H100.", "r²SCAN single point of the defect in the dipole's cell, with a search for lower electronic states, in our DFT code (744 atoms): 388 s on one H100.", "r²SCAN single point of the host alone in the dipole's cell, with a search for lower electronic states, in our DFT code (744 atoms): 344 s on one H200.", "RPBE single point of the defect in the dipole's cell, with a search for lower electronic states, in our DFT code (744 atoms): 205 s on one H100.", "RPBE single point of the host alone in the dipole's cell, with a search for lower electronic states, in our DFT code (744 atoms): 210 s on one H200.", "PBEsol relaxation of the host alone in the perfect supercell, with a search for lower electronic states, in our DFT code (288 atoms): 783 s on 16 vCPUs (AMD EPYC).", "PBEsol relaxation of the defect in the perfect supercell, with a search for lower electronic states, in our DFT code (288 atoms): 1,424 s on 16 vCPUs (Intel Xeon).", "PBEsol single point of the host alone in the perfect supercell, on a finer mesh, in our DFT code (288 atoms): 35 s on one H200.", "PBEsol single point of the defect in the perfect supercell, on a finer mesh, in our DFT code (288 atoms): 32 s on one H100.", "r²SCAN single point of the defect in the perfect supercell, with a search for lower electronic states, in our DFT code (288 atoms): 1,587 s on 16 vCPUs (Intel Xeon).", "r²SCAN single point of the host alone in the perfect supercell, with a search for lower electronic states, in our DFT code (288 atoms): 1,391 s on 16 vCPUs (AMD EPYC).", "RPBE single point of the defect in the perfect supercell, with a search for lower electronic states, in our DFT code (288 atoms): 1,030 s on 16 vCPUs (Intel Xeon).", "RPBE single point of the host alone in the perfect supercell, with a search for lower electronic states, in our DFT code (288 atoms): 789 s on 16 vCPUs (AMD EPYC)."]}